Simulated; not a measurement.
{"property": "segregation of a dopant, solute or vacancy to a planar fault", "host": "W", "host_structure": "bcc", "fault": "top of the slip by 1/2[1 -1 1] on (1 1 0)", "guest": "Sn on a site of W", "series": ["Guests on sites of W at the top of the slip by 1/2[1 -1 1] on (1 1 0) in bcc W"], "definition": "A segregation energy is that of the cell with the guest at a site, less that with it at the reference, 10.2 Å from the fault's middle. A negative one means that the fault binds the guest. The crystal has slipped by 0.50 of the vector, where its energy is highest, so a negative one lowers the barrier to slip.", "method": "r²SCAN, with plane waves and PAW, in a fixed periodic cell of 120 sites, in which the faults lie 23 Å apart and the guest 9.0 Å from its images. The learned potential PET-MAD, which knows no charge, relaxed 15 starts, with the guest or its neighbours pushed off each site. r²SCAN relaxed every atom, from each ideal site, keeping each start's symmetry, with each atomic plane's centre held sideways. The plane waves faded out smoothly about a cutoff of 330 eV, with Gaussian smearing of 0.2 eV, and energies are taken to zero width. It was relaxed on 4×3×1 k-points, and its energy is on 7×6×2 (generalised). The DFT code's search for lower electronic states ran on each final structure, on the coarser mesh, and included magnetic ones. PBEsol and RPBE repeated the main sites as single points on r²SCAN's structures, at 330 and 330 eV. The structures were scaled by 0.995 for PBEsol and 1.009 for RPBE, which brings the pure host to that functional's own volume. There is no spin–orbit coupling, and no vibration or temperature. Neighbours are listed out to 3.35 Å, or to 1.22 times the nearest one's distance if that is more.", "known_errors": "These segregation energies haven't been checked against measurements. Wider or longer cells, or denser k-meshes, moved the energies of ten substitutional solutes in nonmagnetic elemental metals by 0.005 eV (5%) on average, and at most by 0.02. Larger cells weren't tried in compounds. A search with three times the starts and no symmetry changed one of 13 cases drawn at random, none of them an interstitial, by over 0.01 eV. That was Ni in TiN, by 0.06, which can leave its site in several directions. A metal's expansion is an estimate, corrected by the finer mesh's stress and a guessed stiffness, and can differ by 0.05 Å from its relaxed structure's.", "segregation_energy_on_the_site_nearest_the_fault's_middle_eV": {"r2SCAN": -0.969, "PBEsol": -0.925, "RPBE": -0.908}, "agreement": "The methods agree on the sign. They span 0.061, or 7% of their mean size.", "sites": [{"height_ang": -1.22, "segregation_energy_eV": {"r2SCAN": -0.969, "PBEsol": -0.925, "RPBE": -0.908}, "r2SCAN": {"without_the_guest": {"neighbours_ang": "6 W at 2.744, 2 W at 2.796, 4 W at 3.169", "bader_charge_e": 0.0}, "neighbours_ang": "2 W at 2.790, 2 W at 2.797, 2 W at 2.804, 2 W at 2.864, 2 W at 3.164, 2 W at 3.174", "move_off_the_site_ang": 0.02, "bader_charge_e": -0.08, "segregation_on_the_coarser_mesh_eV": -1.007}}, {"height_ang": -3.46, "segregation_energy_eV": {"r2SCAN": 0.033, "PBEsol": 0.047, "RPBE": 0.042}, "r2SCAN": {"without_the_guest": {"neighbours_ang": "2 W at 2.738, 6 W at 2.744, 2 W at 3.164, 4 W at 3.169", "bader_charge_e": 0.0}, "neighbours_ang": "2 W at 2.806, 3 W at 2.811, 3 W at 2.818, 1 W at 3.134, 1 W at 3.139, 4 W at 3.162", "move_off_the_site_ang": 0.02, "bader_charge_e": -0.06, "segregation_on_the_coarser_mesh_eV": 0.035}}, {"height_ang": -5.69, "segregation_energy_eV": {"r2SCAN": 0.042}, "r2SCAN": {"without_the_guest": {"neighbours_ang": "2 W at 2.738, 6 W at 2.744, 4 W at 3.166, 2 W at 3.169", "bader_charge_e": 0.0}, "neighbours_ang": "5 W at 2.806, 3 W at 2.811, 2 W at 3.148, 3 W at 3.158, 1 W at 3.164", "move_off_the_site_ang": 0.0, "bader_charge_e": -0.03, "segregation_on_the_coarser_mesh_eV": 0.04}}, {"height_ang": -7.93, "segregation_energy_eV": {"r2SCAN": 0.016}, "r2SCAN": {"without_the_guest": {"neighbours_ang": "8 W at 2.745, 6 W at 3.169", "bader_charge_e": 0.0}, "neighbours_ang": "3 W at 2.807, 4 W at 2.810, 1 W at 2.816, 2 W at 3.154, 3 W at 3.159, 1 W at 3.163", "move_off_the_site_ang": 0.0, "bader_charge_e": -0.04, "segregation_on_the_coarser_mesh_eV": 0.01}}, {"height_ang": -10.18, "role": "the reference", "stands_at_eV": 0.0, "r2SCAN": {"without_the_guest": {"neighbours_ang": "8 W at 2.744, 6 W at 3.169", "bader_charge_e": 0.0}, "neighbours_ang": "4 W at 2.808, 4 W at 2.812, 3 W at 3.155, 2 W at 3.159, 1 W at 3.163", "move_off_the_site_ang": 0.0, "bader_charge_e": -0.04}}], "change_in_the_fault's_energy_for_each_percent_of_those_sites_mJ_per_m2": {"about": "It's an estimate for dilute guests spread at random, with no segregation. One part sums the energies on the 6 atomic planes of W nearest the fault, and is uncertain by about 2.2, from the reference alone. The other is from the clean fault's energies in the DFT code under biaxial strains of ±2%, as each per cent changes the lattice by +0.072%, taken as alike along all axes.", "r2SCAN": -38.9, "its_parts": {"from_the_sites": -40.3, "from_the_lattice": 1.4}}, "relaxation_volume_at_the_reference_from_the_cell's_pressure_r2SCAN_ang3": 3.5, "clean_fault_r2SCAN": {"energy_mJ_per_m2": 1942, "expansion_along_the_normal_ang": 0.18, "volume_for_each_site_ang3": 16.04}, "perfect_crystal_r2SCAN": {"space_group": "Im-3m (229)", "unstrained_cell_to_which_the_indices_refer": {"a_ang": 3.169, "b_ang": 3.169, "c_ang": 3.169, "alpha": 90.0, "beta": 90.0, "gamma": 90.0}, "bulk_modulus_at_fixed_shape_and_sites_GPa": 319}, "structures_r2SCAN": {"about": "The atoms are those nearest the guest, in Å from it, with z along the fault's normal.", "cell_ang": [[7.318, -5.175, 0.0], [1.83, 10.35, 0.0], [0.457, -1.294, 22.59]], "at_a_height_of_-1.22_ang": ["Sn 0.000 0.000 0.000", "W 2.789 -0.004 0.019", "W -2.792 -0.005 0.016", "W 1.386 -0.027 2.428", "W -1.394 0.023 2.427", "W 0.923 1.321 -2.293", "W -0.927 -1.325 -2.293", "W -0.940 2.703 -0.030", "W 0.935 -2.708 -0.029", "W 1.818 -1.286 -2.246", "W -1.822 1.283 -2.247", "W 1.816 2.601 -0.029", "W -1.823 -2.601 -0.028", "W 0.474 2.612 2.436", "W -0.477 -2.619 2.438", "W 2.282 -2.577 2.407", "W -2.285 2.577 2.409", "W -3.660 2.586 -0.040", "W 3.661 1.291 -2.266", "W -3.666 -1.297 -2.268", "W -0.002 -0.002 -4.505", "W -0.009 3.891 -2.273", "W 0.007 -3.895 -2.272", "W 3.206 2.587 2.410", "W -3.207 -2.593 2.412", "W 4.123 0.006 2.437", "W -0.459 1.290 4.661", "W 0.456 -1.294 4.662"], "at_the_reference": ["Sn 0.000 0.000 0.000", "W -0.939 2.643 0.001", "W 2.808 -0.006 -0.002", "W 0.936 1.322 -2.295", "W 0.936 -2.648 0.000", "W 0.937 1.320 2.297", "W -2.810 -0.001 0.000", "W -0.939 -1.329 -2.293", "W -0.939 -1.327 2.297", "W -1.820 1.284 -2.232", "W 1.820 -1.290 -2.231", "W 1.824 2.577 0.000", "W -1.822 1.285 2.238", "W 1.820 -1.291 2.237", "W -1.825 -2.583 0.000", "W 3.658 -2.591 0.000", "W -0.004 3.888 -2.245", "W 3.669 1.290 -2.245", "W -0.004 3.888 2.250", "W 3.670 1.290 2.250", "W -3.671 -1.296 -2.245", "W 0.003 -3.893 -2.245", "W -0.001 -0.003 -4.497", "W 0.003 -3.893 2.249", "W -3.671 -1.296 2.250", "W -0.001 -0.003 4.499"]}, "run_times": ["r²SCAN relaxation of the perfect crystal, in the DFT code (1 atoms): 11 s on 8 vCPUs (AMD EPYC).", "r²SCAN single points of the perfect crystal, in the DFT code (10 atoms): 65 s on 8 vCPUs (AMD EPYC).", "r²SCAN relaxations and single points along a slip, in the DFT code (10 atoms): 634 s on 16 vCPUs (AMD EPYC).", "a search of a guest's sites and forms on the learned potential PET-MAD (120 atoms): 29 s on 16 vCPUs (Intel Xeon).", "r²SCAN runs of the wide cell without a guest, in the DFT code, 2 runs (120 atoms): 433 to 864 s each on 16 vCPUs (AMD EPYC, AMD EPYC 9755).", "r²SCAN relaxation and single point of a guest at one site, in the DFT code, 5 runs (120 atoms): 1,632 to 2,664 s each on 16 vCPUs (AMD EPYC 9755, Intel Xeon, Intel Xeon 6975P-C).", "PBEsol search for the perfect crystal's volume, in the DFT code (1 atoms): 5 s on 8 vCPUs (AMD EPYC).", "PBEsol single points on r²SCAN's structures, in the DFT code, 3 runs (120 atoms): 707 to 1,154 s each on 16 vCPUs (AMD EPYC 9755, Intel Xeon, Intel Xeon 6975P-C).", "RPBE search for the perfect crystal's volume, in the DFT code (1 atoms): 5 s on 8 vCPUs (AMD EPYC).", "RPBE single points on r²SCAN's structures, in the DFT code, 3 runs (120 atoms): 858 to 1,019 s each on 16 vCPUs (Intel Xeon, Intel Xeon 6975P-C)."]}